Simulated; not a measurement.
{"material": "P2₁3 CoSi(110) on Cc Cu₂SnS₃(010)", "family": "metals on semiconductors and insulators", "design": {"substrate": "Cu2SnS3", "film": "CoSi", "fit": 1}, "method": "One abrupt interface between two stoichiometric slabs in vacuum, at 0 K, with the film strained to the substrate. Indices are on the axes of each space group's standard setting. Each crystal was relaxed beforehand in r²SCAN+rVV10 in VASP. The learned potential PET-MAD ranked its faces and endings, and with D3 chose the arrangement, and but for magnetic metals and some other magnets set the film's thinning and inner displacements and each slab's far face, which DFT holds as they are. r²SCAN+rVV10 in our DFT code (PAW, 480 eV, dipole correction) relaxed up to 6 Å on each side of the interface, and the same atoms of each slab alone, for up to three pairs of endings. The values are those of the pair with the highest work of separation less the cost of its two cuts, which is the potential's less what the bare slabs gain in DFT. Band edges are those of the unstrained bulk crystals in HSE06, plus any spin–orbit shift from r²SCAN in VASP, lined up by the atoms' potentials in each slab's middle, and followed to the interface along any field there.", "check_against_measurements": {"summary": "The barriers were compared with published measurements on 249 pairs, whatever face was measured and with a pair's two barriers related by its measured gap, and were 0.45 eV off for electrons and 0.53 for holes (root mean square), with the largest misses on wide gaps. Their differences between two substrates under one metal beat predicting none, though for electrons only narrowly without the gaps of over 5 eV, but those between two metals on one substrate didn't: they were 0.44 eV off against 0.38, though 70% of those measured at 0.2 eV or more had the right sign. The works were compared with those of 62 pairs, mostly from liquid drops on ceramics or glass and then raised by 28% (the median by which the solid metals' calculated surface energies exceed their liquids' measured surface tensions), and were 0.76 J/m² too high on average, most of all on nitrides, SiC and diamond, and their differences were worse than predicting none (1.04 against 0.54 J/m²). The dipole is unchecked. Where two metals' barriers were calculated to differ by 0.65 eV or more, the measured difference was typically a third of that, so a ranking of metals is the calculation's, and may not hold in real contacts. The 25 electron barriers that were calculated at 0.6 eV or less, with 1.5 eV or more for holes, were 0.5 eV too low on average. About a fifth of the library was added after this comparison: most of its magnets, ordered alloys and semimetals, every crystal of over 24 atoms, and those with Pr, Nd or a noble gas. Eleven electron barriers with those metals, seven of them Cr's, were then 0.77 eV off, or 0.43 without Cr on BN, which was 2.2 eV too low. Three more were stopped unfinished.", "properties": {"electron barrier": {"bar": "missed, with an error in a change of substrate of 0.63 eV, against a bar of 0.40 and 1.31 for predicting no change", "least_change_taken_as_resolved": "0.65 eV"}, "hole barrier": {"bar": "missed, with an error in a change of substrate of 0.80 eV, against a bar of 0.40 and 1.71 for predicting no change", "least_change_taken_as_resolved": "0.8 eV"}}, "failed": {"a barrier's change between two metals on one substrate": "an error of 0.44 eV, against a bar of 0.40 and 0.38 for predicting no change", "work of separation": "an error in a change of 1.04 J/m², against a bar of 0.45 and 0.54 for predicting no change"}}, "known_limit": "Against measurements of liquid metals on crystals with a gap, this method's works of separation did worse than predicting no change. They are those of ideal, clean faces, and can be many times the measured ones, above all on diamond, SiC and nitrides. Our DFT code often warns that a k-mesh, which is shifted off Γ, lacks the crystal's symmetry. For 107 bulk crystals with that warning, the HSE06 gaps were within 0.1 eV of VASP's. Its effect on the slabs is untested.", "warnings": ["Nothing tests how far the two crystals would react in time, or whether this interface could be grown. Other faces, endings or oxygen contents can give very different values."], "caution": "Some of these results are doubtful; see the notes after them.", "substrate": {"formula": "Cu2SnS3", "space_group": "Cc", "lattice_lengths_A": [6.613, 11.466, 6.634], "face": "(010)", "cells_in_the_ending": 1, "outer_planes_before_relaxing": "CuSnS₂, Cu₂S₂ at 1.9 Å", "on_the_relaxed_bare_face": "each element's outermost atom lies at a depth of 0.0 Å for S, 0.7 Å for Cu and 0.8 Å for Sn", "hse06_gap_eV": 0.6, "r2scan_rvv10_gap_without_spin_orbit_coupling_eV": 0.04, "spin_orbit_coupling_included": true, "bare_ionisation_energy_eV": 5.6, "bare_electron_affinity_eV": 5.0}, "film": {"formula": "CoSi", "space_group": "P2_13", "lattice_lengths_A": [4.376, 4.376, 4.376], "face": "(110)", "cells_in_the_ending": 1, "outer_planes_before_relaxing": "Si, CoSi at 0.6 Å, Co₂ at 1.4 Å, CoSi at 2.1 Å", "on_the_relaxed_bare_face": "each element's outermost atom lies at a depth of 0.0 Å for Si and 0.6 Å for Co", "note": "The lattice lengths are the unstrained crystal's, and the bare levels the strained film's.", "bare_work_function_eV": 5.12}, "fit": "3 cells of CoSi(110) on 2 of Cu₂SnS₃(010), with [1-11] along [101], in 82.7 Å² and 192 atoms; the film is strained by +1.1% and +0.7% in the plane and −0.4% along its normal", "values": {"electron_barrier_eV": -0.03, "hole_barrier_eV": 0.64, "work_of_separation_J_per_m2": 1.48, "shortest_distance_across_A": 2.16, "interface_dipole_eV": 0.16}, "standard_errors": {"electron_barrier_eV": 0.2, "hole_barrier_eV": 0.2, "interface_dipole_eV": 0.2}, "definitions": {"electron_barrier_eV": "The substrate's conduction edge less the Fermi level.", "hole_barrier_eV": "The Fermi level less the substrate's valence edge.", "work_of_separation_J_per_m2": "The energy to part the interface into two relaxed slabs, with the film still strained.", "shortest_distance_across_A": "The shortest distance between an atom of the substrate and one of the film.", "interface_dipole_eV": "How far joining raises the film's levels against the substrate's, from where a common vacuum level puts them.", "standard_errors": "Rough allowances for tied endings, a field in a slab, charge in r²SCAN's bands or a semimetal's gap on the k-mesh. They aren't statistical, and leave out the method's own error."}, "search": ["the learned potential PET-MAD, with D3's dispersion, relaxed 32 placings of 2 pairs of endings, and has a work of separation of 1.62 J/m² for this one", "Cu₂SnS₃ ends, before relaxing and in one cell of its face, in CuSnS₂, Cu₂S₂ at 1.9 Å", "CoSi ends, before relaxing and in one cell of its face, in Si, CoSi at 0.6 Å, Co₂ at 1.4 Å, CoSi at 2.1 Å", "CoSi is chiral, and the search may have laid it in either hand"], "other_endings": ["in the same DFT with Cu₂SnS₃ ending in CuS, CuSnS₂ at 2.0 Å (the cut goes through a plane of Cu₂S₂, and leaves it partly filled, with CuS), which ranks 0.09 J/m² behind: electron barrier 0.15 eV, hole barrier 0.45 eV, dipole −0.22 eV and work of separation 1.40 J/m², with a bare ionisation energy of 5.80 eV for Cu₂SnS₃ and Si–S nearest across (its joined cell's furthest atom, of S, moved 3.66 Å; less sure, for charge in r²SCAN's own bands, a rearranged joined cell and the start of a reaction or of mixing)"], "bonding": "shortest distance across 2.16 Å (Si–S, the film's atom first); contacts within 1.17 times their covalent radii and 0.7 Å of both atoms' shortest: Si–S 4.8 per nm² at 2.16–2.34 Å, Si–Cu 4.8 per nm² at 2.25–2.61 Å, Co–S 3.6 per nm² at 2.30–2.38 Å, Co–Cu 6.0 per nm² at 2.44–2.96 Å, Co–Sn 3.6 per nm² at 2.52–2.60 Å, Si–Sn 2.4 per nm² at 2.73–2.75 Å", "structure": {"cell_A": [[-4.388, 6.25, 0.0], [-8.837, -6.25, 0.0], [0.0, 0.0, 48.0]], "symbols": "Cu S S Sn S Cu Cu S Sn S S Cu Cu S S Sn S Cu Cu S Sn S S Cu Cu S S Sn S Cu Cu S Sn S S Cu Cu S S Sn S Cu Cu S Sn S S Cu Cu S S Sn S Cu Cu S Sn S S Cu Cu S S Sn S Cu Cu S Sn S S Cu Cu S S Sn S Cu Cu S Sn S S Cu Cu S S Sn S Cu Cu S Sn S S Cu Si Co Si Co Co Co Si Si Si Co Si Co Co Co Si Si Si Co Si Co Co Co Si Si Si Co Si Co Co Co Si Si Si Co Si Co Co Co Si Si Si Co Si Co Co Co Si Si Si Co Si Co Co Co Si Si Si Co Si Co Co Co Si Si Si Co Si Co Co Co Si Si Si Co Si Co Co Co Si Si Si Co Si Co Co Co Si Si Si Co Si Co Co Co Si Si", "substrate_atoms": 96, "positions_from_the_learned_potential_A": [[-8.49, -5.97, 7.56], [-8.68, -3.86, 6.88], [-10.97, -0.59, 6.83], [-10.73, -2.85, 7.51], [-7.78, -0.8, 8.8], [-5.5, 3.14, 8.83], [-3.36, -0.04, 8.82], [-3.37, 2.29, 9.03], [-13.15, -0.06, 10.71], [-8.86, -3.8, 10.75], [-10.86, -0.77, 10.82], [-11.06, -3.06, 10.81], [-3.33, 0.07, 12.71], [-3.13, 2.35, 12.75], [-7.75, -0.66, 12.81], [-5.42, 3.09, 12.85], [-11.05, -0.79, 14.51], [-10.98, -3.07, 14.63], [-6.56, 0.06, 14.66], [-8.86, -3.91, 14.77], [-9.84, -0.04, 16.44], [-3.33, 2.46, 16.48], [-7.55, -0.77, 16.54], [-7.75, -3.05, 16.58], [-8.86, -6.18, 18.45], [-8.66, -3.9, 18.48], [-11.05, -0.66, 18.54], [-10.95, -3.16, 18.58], [-7.75, -0.79, 20.25], [-5.45, 3.18, 20.36], [-3.25, 0.06, 20.39], [-3.33, 2.34, 20.51], [-13.14, -0.04, 22.17], [-8.86, -3.79, 22.21], [-10.85, -0.77, 22.27], [-11.05, -3.05, 22.31], [-3.23, 0.06, 24.13], [-3.12, 2.32, 24.16], [-7.82, -0.67, 24.21], [-5.36, 3.15, 24.24], [-11.22, -0.77, 25.98], [-10.91, -2.99, 25.92], [-6.4, 0.15, 25.83], [-8.9, -3.9, 26.36], [-9.97, -0.4, 28.04], [-3.2, 2.27, 27.76], [-7.5, -0.84, 27.6], [-8.46, -2.8, 28.41], [-6.26, 0.28, 7.56], [-6.45, 2.39, 6.88], [-4.36, -0.59, 6.83], [-4.12, -2.85, 7.51], [-1.16, -0.8, 8.8], [-7.73, -3.11, 8.83], [-9.97, -0.04, 8.82], [-9.98, 2.29, 9.03], [-6.54, -0.06, 10.71], [-6.63, 2.45, 10.75], [-4.25, -0.77, 10.82], [-4.45, -3.06, 10.81], [-9.94, 0.07, 12.71], [-9.74, 2.35, 12.75], [-1.13, -0.66, 12.81], [-7.64, -3.16, 12.85], [-4.44, -0.79, 14.51], [-4.37, -3.07, 14.63], [-8.78, -6.19, 14.66], [-6.64, 2.34, 14.77], [-3.22, -0.04, 16.44], [-5.55, -3.79, 16.48], [-5.32, 5.48, 16.54], [-5.52, 3.2, 16.58], [-6.64, 0.07, 18.45], [-6.44, 2.35, 18.48], [-4.44, -0.66, 18.54], [-8.72, 3.09, 18.58], [-1.14, -0.79, 20.25], [-7.67, -3.07, 20.36], [-9.87, 0.06, 20.39], [-5.55, -3.91, 20.51], [-6.53, -0.04, 22.17], [-6.63, 2.46, 22.21], [-4.24, -0.77, 22.27], [-4.44, -3.05, 22.31], [-10.02, 0.05, 24.22], [-9.77, 2.31, 24.19], [-1.06, -0.62, 24.35], [-7.67, -3.19, 24.37], [-4.36, -0.89, 25.84], [-8.7, 3.11, 26.01], [-8.86, -6.16, 26.63], [-6.55, 2.38, 26.18], [-4.77, -0.35, 28.16], [-9.49, 2.09, 27.97], [-1.25, -0.79, 28.35], [-5.23, 3.29, 27.85], [-8.62, -2.22, 41.17], [-6.37, 4.58, 40.6], [-0.72, 0.21, 40.61], [-11.78, 0.71, 39.97], [-9.53, -3.89, 39.8], [-4.19, 4.79, 39.05], [-7.29, -3.37, 39.3], [-2.06, -0.79, 38.54], [-8.68, -5.45, 38.18], [-1.99, 1.46, 37.59], [-9.5, -2.94, 37.61], [-7.35, -2.34, 36.94], [-5.12, 5.47, 36.7], [-8.62, -4.57, 36.06], [-11.7, -0.2, 36.08], [-2.04, 2.35, 35.51], [-8.67, -2.35, 35.11], [-6.39, 4.57, 34.55], [-0.68, 0.2, 34.54], [-11.74, 0.79, 33.91], [-9.57, -3.91, 33.66], [-4.2, 4.81, 33.01], [-7.28, -3.3, 33.03], [-2.05, -0.81, 32.44], [-8.71, -5.47, 32.1], [-2.02, 1.42, 31.45], [-9.49, -2.9, 31.47], [-7.34, -2.34, 30.86], [-5.07, 5.47, 30.61], [-8.64, -4.57, 30.06], [-11.75, -0.2, 30.08], [-1.84, 2.56, 29.42], [-4.21, -2.22, 41.17], [-10.8, -1.67, 40.6], [-9.53, 0.21, 40.61], [-7.37, 0.71, 39.97], [-9.51, 2.36, 39.8], [-8.61, -1.46, 39.05], [-7.27, 2.88, 39.3], [-10.88, -0.79, 38.54], [-8.66, 0.8, 38.18], [-10.8, 1.46, 37.59], [-5.09, -2.94, 37.61], [-7.33, 3.91, 36.94], [-9.55, -0.78, 36.7], [-8.6, 1.68, 36.06], [-7.29, -0.2, 36.08], [-6.47, -3.9, 35.51], [-4.26, -2.35, 35.11], [-10.82, -1.68, 34.55], [-9.49, 0.2, 34.53], [-7.33, 0.78, 33.9], [-9.53, 2.34, 33.67], [-8.61, -1.44, 33.02], [-7.27, 2.93, 33.03], [-10.87, -0.78, 32.45], [-8.66, 0.78, 32.06], [-10.8, 1.45, 31.54], [-5.08, -2.91, 31.36], [-7.3, 3.89, 30.92], [-9.58, -0.76, 30.6], [-8.52, 1.65, 30.0], [-7.35, -0.3, 29.84], [-6.6, -3.9, 29.48], [-4.19, 4.03, 41.17], [-6.39, -1.67, 40.6], [-5.13, 0.21, 40.61], [-2.96, 0.71, 39.97], [-5.1, 2.36, 39.8], [-4.21, -1.46, 39.05], [-2.86, 2.88, 39.3], [-6.47, -0.79, 38.54], [-4.26, 0.8, 38.18], [-6.4, 1.46, 37.59], [-5.07, 3.31, 37.61], [-2.92, 3.91, 36.94], [-5.14, -0.78, 36.7], [-4.19, 1.68, 36.06], [-2.88, -0.2, 36.08], [-6.45, 2.35, 35.51], [-4.24, 3.9, 35.11], [-6.41, -1.68, 34.55], [-5.08, 0.2, 34.52], [-2.92, 0.78, 33.88], [-5.12, 2.34, 33.66], [-4.22, -1.44, 33.01], [-2.87, 2.93, 33.01], [-6.46, -0.8, 32.42], [-4.24, 0.78, 32.01], [-6.37, 1.44, 31.52], [-5.03, 3.31, 31.37], [-2.88, 3.89, 30.91], [-5.16, -0.77, 30.57], [-4.2, 1.63, 29.8], [-2.79, -0.27, 30.01], [-6.48, 2.36, 29.49]], "relaxed_positions_A": [[-8.49, -5.97, 7.56], [-8.68, -3.86, 6.88], [-10.97, -0.59, 6.83], [-10.73, -2.85, 7.51], [-7.78, -0.8, 8.8], [-5.5, 3.14, 8.83], [-3.36, -0.04, 8.82], [-3.37, 2.29, 9.03], [-13.15, -0.06, 10.71], [-8.86, -3.8, 10.75], [-10.86, -0.77, 10.82], [-11.06, -3.06, 10.81], [-3.33, 0.07, 12.71], [-3.13, 2.35, 12.75], [-7.75, -0.66, 12.81], [-5.42, 3.09, 12.85], [-11.05, -0.79, 14.51], [-10.98, -3.07, 14.63], [-6.56, 0.06, 14.66], [-8.86, -3.91, 14.77], [-9.84, -0.04, 16.44], [-3.33, 2.46, 16.48], [-7.55, -0.77, 16.54], [-7.75, -3.05, 16.58], [-8.86, -6.18, 18.45], [-8.66, -3.9, 18.48], [-11.05, -0.66, 18.54], [-10.95, -3.16, 18.58], [-7.75, -0.79, 20.25], [-5.45, 3.18, 20.36], [-3.25, 0.06, 20.39], [-3.33, 2.34, 20.51], [-13.14, -0.04, 22.17], [-8.86, -3.79, 22.21], [-10.85, -0.77, 22.27], [-11.05, -3.05, 22.31], [-3.21, 0.09, 24.1], [-3.1, 2.34, 24.18], [-7.87, -0.7, 24.19], [-5.35, 3.17, 24.22], [-11.36, -0.66, 26.06], [-10.95, -2.89, 25.93], [-6.43, 0.16, 25.71], [-8.9, -3.79, 26.44], [-9.93, -0.42, 28.02], [-3.18, 2.25, 27.74], [-7.32, -0.79, 27.63], [-8.52, -2.66, 28.52], [-6.26, 0.28, 7.56], [-6.45, 2.39, 6.88], [-4.36, -0.59, 6.83], [-4.12, -2.85, 7.51], [-1.16, -0.8, 8.8], [-7.73, -3.11, 8.83], [-9.97, -0.04, 8.82], [-9.98, 2.29, 9.03], [-6.54, -0.06, 10.71], [-6.63, 2.45, 10.75], [-4.25, -0.77, 10.82], [-4.45, -3.06, 10.81], [-9.94, 0.07, 12.71], [-9.74, 2.35, 12.75], [-1.13, -0.66, 12.81], [-7.64, -3.16, 12.85], [-4.44, -0.79, 14.51], [-4.37, -3.07, 14.63], [-8.78, -6.19, 14.66], [-6.64, 2.34, 14.77], [-3.22, -0.04, 16.44], [-5.55, -3.79, 16.48], [-5.32, 5.48, 16.54], [-5.52, 3.2, 16.58], [-6.64, 0.07, 18.45], [-6.44, 2.35, 18.48], [-4.44, -0.66, 18.54], [-8.72, 3.09, 18.58], [-1.14, -0.79, 20.25], [-7.67, -3.07, 20.36], [-9.87, 0.06, 20.39], [-5.55, -3.91, 20.51], [-6.53, -0.04, 22.17], [-6.63, 2.46, 22.21], [-4.24, -0.77, 22.27], [-4.44, -3.05, 22.31], [-10.08, 0.06, 24.28], [-9.76, 2.32, 24.21], [-1.07, -0.62, 24.27], [-7.67, -3.22, 24.4], [-4.33, -0.83, 25.86], [-8.71, 3.17, 26.04], [-8.32, -5.74, 27.75], [-6.56, 2.39, 26.13], [-4.79, -0.32, 28.18], [-9.45, 2.12, 27.99], [-1.28, -0.88, 28.4], [-5.24, 3.18, 27.85], [-8.61, -2.25, 41.23], [-6.36, 4.55, 40.66], [-0.71, 0.19, 40.66], [-11.77, 0.68, 40.03], [-9.53, -3.91, 39.86], [-4.18, 4.77, 39.1], [-7.28, -3.4, 39.36], [-2.05, -0.82, 38.6], [-8.68, -5.47, 38.24], [-1.98, 1.43, 37.65], [-9.49, -2.97, 37.67], [-7.34, -2.37, 37.0], [-5.11, 5.44, 36.75], [-8.62, -4.6, 36.12], [-11.69, -0.23, 36.13], [-2.04, 2.32, 35.56], [-8.67, -2.37, 35.17], [-6.38, 4.53, 34.61], [-0.67, 0.17, 34.58], [-11.73, 0.76, 33.94], [-9.56, -3.93, 33.69], [-4.19, 4.79, 33.05], [-7.28, -3.34, 33.06], [-2.05, -0.84, 32.5], [-8.71, -5.49, 32.11], [-2.03, 1.41, 31.46], [-9.48, -2.92, 31.51], [-7.32, -2.35, 30.89], [-5.11, 5.43, 30.66], [-8.65, -4.57, 30.03], [-11.79, -0.23, 30.03], [-1.88, 2.53, 29.45], [-4.2, -2.25, 41.23], [-10.79, -1.7, 40.66], [-9.53, 0.19, 40.66], [-7.36, 0.68, 40.03], [-9.51, 2.34, 39.86], [-8.61, -1.48, 39.1], [-7.26, 2.85, 39.36], [-10.87, -0.82, 38.6], [-8.66, 0.78, 38.24], [-10.8, 1.43, 37.65], [-5.09, -2.97, 37.67], [-7.32, 3.88, 37.0], [-9.54, -0.81, 36.75], [-8.6, 1.65, 36.12], [-7.28, -0.23, 36.13], [-6.47, -3.93, 35.56], [-4.26, -2.37, 35.17], [-10.82, -1.71, 34.59], [-9.49, 0.17, 34.58], [-7.33, 0.75, 33.95], [-9.53, 2.31, 33.7], [-8.62, -1.46, 33.05], [-7.27, 2.9, 33.09], [-10.86, -0.81, 32.47], [-8.66, 0.74, 32.09], [-10.8, 1.41, 31.52], [-5.07, -2.94, 31.44], [-7.31, 3.85, 30.99], [-9.59, -0.79, 30.55], [-8.51, 1.61, 30.03], [-7.32, -0.32, 29.9], [-6.6, -3.89, 29.48], [-4.18, 4.0, 41.23], [-6.38, -1.7, 40.66], [-5.12, 0.19, 40.66], [-2.95, 0.68, 40.03], [-5.1, 2.34, 39.86], [-4.2, -1.48, 39.1], [-2.85, 2.85, 39.36], [-6.46, -0.82, 38.6], [-4.25, 0.78, 38.24], [-6.39, 1.43, 37.65], [-5.06, 3.28, 37.67], [-2.92, 3.88, 37.0], [-5.13, -0.81, 36.75], [-4.19, 1.65, 36.12], [-2.87, -0.23, 36.13], [-6.45, 2.32, 35.56], [-4.24, 3.88, 35.17], [-6.4, -1.72, 34.6], [-5.08, 0.18, 34.57], [-2.91, 0.76, 33.93], [-5.11, 2.31, 33.68], [-4.22, -1.46, 33.07], [-2.87, 2.9, 33.05], [-6.45, -0.83, 32.48], [-4.24, 0.77, 32.06], [-6.38, 1.4, 31.55], [-5.02, 3.28, 31.42], [-2.87, 3.88, 30.93], [-5.12, -0.8, 30.63], [-4.18, 1.61, 29.8], [-2.82, -0.31, 30.07], [-6.49, 2.37, 29.54]], "largest_force_eV_per_A": 0.042}, "notes_on_the_results": {"warnings": ["r²SCAN all but closes Cu₂SnS₃'s gap, so its edges are less sure.", "The Fermi level has reached r²SCAN's own conduction band, whose carriers hold it back, so the barriers are less sure. The edges are read just behind the relaxed atoms.", "A negative barrier's size isn't reliable, since the edges were corrected after the charge had settled, and the k-mesh misses the band's extremum. It means that there is little or no barrier, and that the other is about the gap.", "The joined cell has rearranged, moving an atom of Cu in Cu₂SnS₃ by 1.8 Å, and another search could end elsewhere."]}, "run_times": ["structure search with the learned potential PET-MAD and D3 (192 atoms): 489 s on 16 vCPUs (AMD EPYC).", "r²SCAN+rVV10 potentials and edges of a bulk crystal in our DFT code (12 atoms): 27 s on 16 vCPUs (Intel Xeon).", "HSE06 band edges of a bulk crystal in our DFT code (12 atoms): 27 s on 16 vCPUs (AMD EPYC).", "r²SCAN+rVV10 relaxation of a slab in our DFT code, 5 runs (96 to 192 atoms): 108 to 620 s each on 16 vCPUs (AMD EPYC, Intel Xeon).", "r²SCAN+rVV10 single point of a slab in our DFT code, 2 runs (192 atoms): 262 to 509 s each on 60 vCPUs (AMD EPYC, Intel Xeon).", "r²SCAN+rVV10 single point of a slab in our DFT code, 3 runs (96 atoms): 122 to 142 s each on 16 vCPUs (AMD EPYC, Intel Xeon)."]}